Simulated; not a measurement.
{"formula": "BaLaSi4N7", "space_group": "P6_3mc", "property": "lattice thermal conductivity", "of": {"temperature_K": 300}, "method": {"name": "the phonons' Boltzmann equation with three-phonon, four-phonon and isotope scattering, and wave-like tunnelling between branches, on forces from r²SCAN", "program": "The DFT code, phono3py 4.13 and FourPhonon 1.3, with our own scripts for the force constants", "known_error": "In our test of r²SCAN near 300 K on 44 crystals that are bonded in three dimensions, it lay typically 13% above single crystals' measured values and 50% above polycrystals', and one in ten was off by a factor of 2."}, "notes": ["The crystal is taken as perfectly ordered, and any mixing of its elements on one kind of site, as in a solid solution, would usually lower the conductivity, and greatly if their masses differ widely.", "The conductivity is a mean over directions, for the perfect lattice as it is at 0 K, whether or not that survives to this temperature.", "The force constants were fitted to the forces in 54 randomly displaced supercells, with Born charges found by perturbation theory with r²SCAN.", "The strongest bonds set the cubic forces' share, which says little of a loosely held atom.", "The carriers' medians are weighted by the heat that each mode carries, and that of the free path needn't be the product of the other two. These medians follow whichever modes still carry the heat, so more scattering can raise them.", "Branches are counted from the lowest at each wavevector.", "The phonons' mesh has 245 wavevectors, and a listed mode's share of the heat is that of all its equivalent wavevectors together. The modes nearest Γ also stand for the longer waves that the mesh misses, so their shares, and those of the lowest frequencies, depend on the mesh.", "Tunnelling between branches is in the conductivity, and is left out of the shares of the heat and of the medians.", "An element's sites are numbered in the order in which the structure lists them.", "Wavevectors q are in the reciprocal axes of the conventional cell.", "The remaining notes are on the crystal's structure and ground state.", "The gap in r²SCAN is typically 20 to 30% too narrow, by our tests."], "structure": {"cell": {"a": 6.185, "c": 10.087}, "sites": [["Ba", "2b", "1/3", "2/3", 0], ["La", "2b", "1/3", "2/3", 0.3717], ["Si", "2a", 0, 0, 0.4534], ["Si", "6c", 0.1749, 0.8251, 0.681], ["N", "2a", 0, 0, 0.2638], ["N", "6c", 0.148, 0.852, 0.5144], ["N", "6c", 0.4835, 0.5165, 0.7283]], "relaxed_in": "r²SCAN", "starting_structure": "a guess, made by putting other elements into another crystal's structure, and relaxing or resizing it with learned potentials"}, "values": {"conductivity_W_per_m_K": 3.5, "conductivity_by_axis_W_per_m_K": {"a": 3.2, "b": 3.2, "c": 4.2}, "isotopically_pure_conductivity_W_per_m_K": 3.6, "conductivity_in_100_nm_grains_W_per_m_K": 2.5, "conductivity_by_axis_within_one_100_nm_grain_W_per_m_K": {"a": 2.4, "b": 2.4, "c": 2.7}, "frequency_below_which_heat_is_carried_in_100_nm_grains_cm-1": {"50%": 76, "90%": 429}, "percent_of_heat_by_the_lowest_three_branches_in_100_nm_grains": 58, "lattice_thermal_diffusivity_mm2_per_s": 1.7, "isochoric_heat_capacity_MJ_per_m3_K": 2.1, "heat_carriers": {"median_free_path_nm": 41, "median_speed_km_per_s": 3.4, "median_lifetime_ps": 10, "percent_of_heat_capacity_that_carries_half_the_heat": 0.53}, "frequency_below_which_heat_is_carried_cm-1": {"50%": 62, "90%": 328}, "percent_of_heat_by_frequency_cm-1": {"0 to 50": 30, "50 to 100": 44, "100 to 150": 7, "150 to 200": 3, "200 to 250": 2, "250 to 300": 2, "300 to 350": 4, "350 to 400": 1, "400 to 450": 2, "450 to 500": 1, "over 500": 4}, "percent_of_heat_by_branch": {"1": 18, "2": 29, "3": 24, "4": 1, "5": 2, "6": 0, "7 to 78": 26}, "modes_that_carry_the_most_heat": [{"branch": 2, "at": "q = (1/7, 0, 0)", "equivalent_wavevectors": 6, "frequency_cm-1": 37, "speed_km_per_s": 4.0, "lifetime_ps": 28, "percent_of_heat": 8.4}, {"branch": 3, "at": "q = (1/7, 0, 1/5)", "equivalent_wavevectors": 12, "frequency_cm-1": 77, "speed_km_per_s": 5.3, "lifetime_ps": 10, "percent_of_heat": 8.3}, {"branch": 3, "at": "q = (1/7, 0, 0)", "equivalent_wavevectors": 6, "frequency_cm-1": 63, "speed_km_per_s": 6.2, "lifetime_ps": 9.1, "percent_of_heat": 6.6}, {"branch": 3, "at": "q = (0, 0, 1/5)", "equivalent_wavevectors": 2, "frequency_cm-1": 50, "speed_km_per_s": 7.1, "lifetime_ps": 28, "percent_of_heat": 6.5}, {"branch": 2, "at": "q = (1/7, 0, 1/5)", "equivalent_wavevectors": 12, "frequency_cm-1": 45, "speed_km_per_s": 3.6, "lifetime_ps": 15, "percent_of_heat": 5.9}, {"branch": 1, "at": "q = (1/7, 0, 1/5)", "equivalent_wavevectors": 12, "frequency_cm-1": 43, "speed_km_per_s": 3.4, "lifetime_ps": 12, "percent_of_heat": 4.2}, {"branch": 1, "at": "q = (0, 0, 1/5)", "equivalent_wavevectors": 2, "frequency_cm-1": 29, "speed_km_per_s": 4.2, "lifetime_ps": 46, "percent_of_heat": 3.8}, {"branch": 2, "at": "q = (0, 0, 1/5)", "equivalent_wavevectors": 2, "frequency_cm-1": 29, "speed_km_per_s": 4.2, "lifetime_ps": 46, "percent_of_heat": 3.8}], "heat_capacity_weighted_anharmonic_linewidth_percent_of_frequency": 2.1, "cubic_forces_at_classical_thermal_displacements_percent_of_harmonic": 13, "four_phonon_percent_of_heat_carrying_phonons_scattering": 6, "tunnelling_percent_of_conductivity": 10}, "ground_state": {"method": "r²SCAN", "program": "dft", "energy_above_hull_meV_per_atom": 88, "magnetic_order": "none"}, "notes_on_the_results": {"notes": ["The conductivity would be 8% higher without four-phonon scattering, and unchanged in the relaxation-time approximation.", "Our own correction for the longest sound waves, which phono3py's mesh samples poorly, gives 17% of the conductivity.", "The grains' walls are taken to scatter every phonon. The conductivity in grains includes 0.37 W/(m K) of tunnelling, which was calculated again with the walls' scattering added to the modes' widths. The values by axis within one grain include tunnelling.", "Tunnelling isn't calculated again for the mean values without four-phonon scattering and with one isotope of each element, but is held at 0.36 W/(m K).", "By the fitted force constants, the lowest optical mode at Γ is 86 cm⁻¹, moving the atoms mostly perpendicular to c, with 84% of its kinetic energy on N (75% on N2) and 16% on Si (16% on Si2); and the lowest mode of the waves that double the cell, at A, is 64 cm⁻¹, moving the atoms mostly perpendicular to c, with 46% of its kinetic energy on Ba, 31% on La, 13% on Si (10% on Si2) and 11% on N. A mode can be low because its atoms are heavy, so these shares needn't show which atom is held most loosely.", "A separate calculation of its harmonic spectrum, by frozen waves, found no imaginary mode at its own wavevectors."]}, "run_times": {"this_property": ["Drawing of randomly displaced supercells: 2 s on 4 vCPUs (AMD EPYC).", "r²SCAN single point, 52 runs: from 6 s (78 atoms, 4 k-points) to 63 s (130 atoms, 6 k-points) on 16 vCPUs, summing to 11 min.", "r²SCAN single point, 6 runs: from 14 s (104 atoms, 1 k-point) to 16 s (78 atoms, 2 k-points) on 4 vCPUs (Intel Xeon), summing to 91 s.", "r²SCAN DFPT permittivity and Born charges with their ground state (26 atoms, 48 k-points, further k-points of its own for the field's response): 14 s on 16 vCPUs (AMD EPYC).", "phono3py and FourPhonon, phonon Boltzmann transport with three-phonon scattering and randomly sampled four-phonon processes, after a fit of force constants to given forces (26 atoms, 245 three-phonon q-points): 5.2 min on 16 vCPUs (AMD EPYC).", "Together these used 4.5 vCPU-hours."]}}